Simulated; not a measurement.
{"formula": "FrLaMnSe3", "space_group": "Cmcm", "property": "relaxed structure and formation energy", "method": {"name": "r²SCAN+rVV10", "program": "dft", "known_error": "On compounds with a large volume per atom in our tests, it missed measured formation enthalpies by 0.06 eV per atom and volumes by 1.7% on average."}, "notes": ["DFT took every step of the relaxation. No distortion of lower symmetry was looked for, except any that an order of spins or orbitals brings, so the crystal may be unstable against one.", "The values with spin–orbit coupling rest on a further run, with no atom moved and the spins started along c. All the others leave it out.", "The hull is built from a list of measured and predicted phases of these elements, in the same method. Most of those were relaxed by a learned potential and then loosely by DFT, which in a few left the potential's cell as it was.", "A label such as Se1 counts that element's sites, in the structure's order.", "Our list of phases has no other structure of this formula, so none was compared.", "Nearly all the compounds of Fr from which the hull is built are copies of like elements' compounds, so a missing competing phase is likelier than usual.", "Francium has no stable isotope, so this crystal is radioactive.", "Its gap is called direct or indirect in the zone of the magnetic cell, which is twice as large as the crystal's primitive cell and folds its bands.", "Without a U, the gap in r²SCAN+rVV10 of a compound with moments on an open d shell can be several times too narrow.", "r²SCAN+rVV10 can choose the wrong magnetic order, or give one to a crystal that really has none."], "structure": {"cell": {"a": 4.37, "b": 15.916, "c": 11.599}, "sites": [["Fr", "4c", 0, 0.2615, 0.25], ["La", "4a", 0, 0, 0], ["Mn", "4c", 0, 0.5406, 0.25], ["Se", "4c", 0, 0.9507, 0.25], ["Se", "8f", 0, 0.379, 0.5654]], "relaxed_in": "r²SCAN+rVV10", "before_relaxation": {"source": "a guess, made by putting other elements into another crystal's structure, with its cell estimated from like compounds, by learned potentials and a fit to DFT's volumes", "space_group": "Cmcm", "cell": {"a": 4.417, "b": 16.401, "c": 11.733}, "sites": [["Fr", "4c", 0, 0.2573, 0.25], ["La", "4a", 0, 0, 0], ["Mn", "4c", 0, 0.5346, 0.25], ["Se", "4c", 0, 0.9454, 0.25], ["Se", "8f", 0, 0.3829, 0.5679]]}}, "values": {"formation_energy_eV_per_atom": -1.693, "energy_above_hull_meV_per_atom": 18, "band_gap_eV": 2.05, "gap_is_direct": false, "least_direct_gap_eV": 2.07, "density_g_per_cm3": 5.38, "volume_Å3_per_atom": 33.61, "magnetic_order": "antiferromagnetic", "kind_of_order_is_decided_in_this_method": true, "net_moment_μB_per_formula_unit": 0.0, "formation_energy_with_spin_orbit_eV_per_atom": -1.693, "band_gap_with_spin_orbit_eV": 2.03, "dimensions_of_bonding": 3, "is_polar": false, "nearest_neighbours_Å": {"Mn–Se": 2.49, "La–Se": 3.0, "Fr–Se": 3.72}, "neighbours": {"Fr": "8 Se (2 at 3.72, 4 at 3.79 and 2 at 4.11 Å)", "La": "6 Se (2 at 3.00 and 4 at 3.01 Å) [LaSe₆ octahedron, angles 86 to 94°]", "Mn": "4 Se (2 at 2.49 and 2 at 2.61 Å) [MnSe₄ tetrahedron, angles 106 to 118°]", "Se1": "2 Mn at 2.61 Å (114° apart), 2 La at 3.00 Å and 2 Fr at 3.72 Å", "Se2": "1 Mn at 2.49 Å, 2 La at 3.01 Å and 3 Fr (2 at 3.79 and 1 at 4.11 Å)"}, "shortest_distances_of_other_pairs_Å": {"La–Mn": 3.69}, "lowest_mixture_of_other_formulas": [{"formula": "Fr2Mn3Se4", "space_group": "Ibam", "share_of_atoms": 0.5, "formation_energy_eV_per_atom": -1.201, "structure_is_by_analogy": true}, {"formula": "La2Se3", "space_group": "Pnma", "share_of_atoms": 0.278, "formation_energy_eV_per_atom": -2.356, "structure_is_by_analogy": true}, {"formula": "FrLaSe2", "space_group": "R-3m", "share_of_atoms": 0.222, "formation_energy_eV_per_atom": -2.053, "structure_is_by_analogy": true}], "energy_above_that_mixture_meV_per_atom": 18}, "notes_on_the_results": {"notes": ["Through its 6 Se, La shares edges with 2 La and 4 Mn, and corners with 2 La (La–Se–La 150°). Through its 4 Se, Mn shares edges with 4 La, and corners with 2 Mn (Mn–Se–Mn 114°). That count leaves out Fr.", "The formation energy is relative to bcc Fr (a calculated form, as the solid has never been made), double hcp La, antiferromagnetic δ-Mn (lower in r²SCAN+rVV10 than its usual form) and trigonal Se.", "The relaxed crystal is itself among the listed phases, one built by analogy with a form of CsSmMnSe₃."]}, "run_times": {"relaxation_and_ground_state": ["r²SCAN+rVV10 single point, 8 runs (spin-polarised): from 57 s (12 atoms, 20 k-points, light settings) to 3.0 min (12 atoms, 24 k-points) on 4 vCPUs (Intel Xeon), summing to 13 min.", "r²SCAN+rVV10 single point, 7 runs (spin-polarised): from 19 s (24 atoms, 12 k-points, light settings) to 1.8 min (24 atoms, 60 k-points) on 16 vCPUs, summing to 5.0 min.", "r²SCAN+rVV10 relaxation, 2 runs (spin-polarised): 2.9 min (24 atoms, 12 k-points, 4 steps) and 4.3 min (12 atoms, 24 k-points, 8 steps) on 16 vCPUs (Intel Xeon).", "r²SCAN+rVV10 single point with band energies, 3 runs (24 atoms, spin-polarised): from 86 s (8 k-points, bands at 16 k-points) to 4.8 min (60 k-points, bands at 64 k-points) on 16 vCPUs (Intel Xeon), summing to 9.9 min.", "r²SCAN+rVV10+SOC single point with band energies (24 atoms, 8 k-points, bands at 16 k-points): 14 min on 16 vCPUs (Intel Xeon).", "Together these used 11 vCPU-hours."]}}